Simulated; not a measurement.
{"property": "local vibrational modes of a defect", "host": "hexagonal La₂O₃", "formula": "La2O3", "defect": "an interstitial H paired with an interstitial H", "symbol": "H_i–H_i", "charge": "0", "space_group_of_the_host": "P-3m1", "series": ["Local modes of an interstitial H paired with another defect, in hexagonal La₂O₃", "Local modes of H_i–H_i in hexagonal La₂O₃, by charge", "Local modes of H_i–H_i(0) across hosts"], "method": "Every value is calculated by DFT, and not measured, in the plane-wave PAW program VASP 6.6.1, and is in the meta-GGA r²SCAN unless it's under another method's name. The cell has 70 sites, on the lattice of r²SCAN in our DFT code, with one mean-value k-point, a cutoff of 500 eV and the PAW files H_GW, La_GW and O_GW_new. Each run began with a rough one in PBEsol. The form and spin that it starts from were the lowest at this charge in HSE06, in a search of many sites, shapes and spins in our DFT code, on an earlier build, in which this charge is stable for some Fermi levels. That leaves out states whose carrier spreads into the host's bands. Such a search misses a lower form in about 4% of cases. r²SCAN relaxed that start, and moved each light atom (H#2 and H#1) by ±0.02 Å along three axes. The other force constants began as the perfect supercell's in r²SCAN, with guessed springs for new bonds. Those that a local mode needs were then calculated, by further moves along it, until at least 95% of it lay along calculated moves. That analysis is by our own code. To compare methods, the screened hybrid HSE06 and the GGAs PBEsol and RPBE were each set to relax the defect in that cell, and to move it there along the highest of those modes, up to three (only the highest of a degenerate set), allowing for a small change in their shape. All keep that one lattice. Each method's own would change its values. A stretch's anharmonic levels solve Schrödinger's equation on r²SCAN's curve along that mode alone. That leaves out its coupling to bends, rotation and the neighbours' own motion, which matters most for H between two atoms or in a strong hydrogen bond. There is no dispersion term, spin–orbit coupling, temperature or zero-point expansion of the lattice.", "lab_check": "For modes of H, r²SCAN passed a check against 43 measured lines, mostly stretches, in Si, Ge, III–V and II–VI compounds and oxides. Taking the anharmonic fundamental where one is given, it was 3.3% off on average and 12% at worst, and its changes between defects in one host were 15% off, with the right sign in all 61 that were over 3%. Ten of those stretches have only a harmonic value, which was 5% too high on average. With the same anharmonic shifts, HSE06 was about 4% off (mostly too high), PBEsol 6% (mostly too low) and RPBE 3%. Over both H and heavier atoms, 45 isotope shifts were 4.6% off. Most of the measured lines were read in abstracts, reviews and tables, and no mode in a gap of the host's bands was among them.", "known_error": "In 95 defects in oxides, nitrides and other crystals with wide gaps, a cell of about twice this size changed local modes by 0.5% on average and 2.6% at most, but for one that relaxed otherwise. A 2×2×2 k-mesh changed those of about 120 defects by 0.2% on average and 3% at most. Harder PAW files at 950 eV changed 115 defects' modes by 0.5% on average and 7% at most. Moving every atom changed three defects' by at most 0.2%. A mode near a band's edge can count as local in one cell and not in another, and one can be missed if it's weakly localised, above all in a gap, or if it lies mostly on a displaced neighbour. Under 1,000 cm⁻¹ HSE06's values, which come from its forces, are now and then rough. ", "definitions": "A local mode here lies outside the perfect crystal's phonon bands (over 1% above their top, or in a gap and 2.5% clear of them), and has at least 30% of its kinetic energy on the light atoms and their neighbours. The defect's other atoms may have modes of their own, which are given apart, and only where they were calculated and lie over 2% above the bands. The point group is that of the atoms within about 3 Å of the defect, to 0.05 Å. Modes that it makes degenerate are given as one, at their mean, since the cell's shape and its k-points can split them, and can lower the point group too. Wavenumbers are harmonic unless they're called anharmonic, and are for each element's commonest isotope. Whether a mode shows in infrared absorption or Raman scattering isn't calculated. A light atom's force constants and own wavenumbers are with every other atom held, along its three principal axes, and aren't lines of a spectrum. Its quartiles are those of the wavenumbers among which its kinetic energy along that axis is shared once all atoms move. Inside the host's bands these are rough, since they rest mostly on the perfect crystal's force constants, and are no sharp lines. A small v is a vacancy.", "structure_in_r²SCAN": {"shape": "One H lies between the sites, with 1 H at 0.75 Å and 3 O at 2.09 to 2.39 Å. One H lies between the sites, with 1 H at 0.75 Å and 3 O at 2.09 to 2.39 Å. Those two atoms are 0.75 Å apart.", "point_group": "C2h", "atoms_Å": {"H#1": "0.000 0.000 0.000", "H#2": "-0.623 -0.362 0.191", "La#3": "1.667 0.962 1.665", "La#4": "-2.290 -1.324 -1.474", "La#5": "-0.297 -2.473 1.645", "La#6": "1.664 -1.341 -1.455", "La#7": "-0.326 2.111 -1.455", "La#8": "-2.287 0.979 1.645"}, "largest_force_left_eV/Å": 0.007}, "electrons_in_r²SCAN": {"net_spin_μB": 0, "least_gap_within_one_spin_at_the_k_point_eV": 4.43, "energies_of_other_net_spins_above_it_unrelaxed_eV": {"2 μB": 4.42}}, "top_of_the_host's_phonon_bands_in_r²SCAN": "552 cm⁻¹, from the force constants of a perfect cell of 120 sites. Those lack the long-range field of the longest longitudinal optical waves, which may lie higher, or in a gap. Without that field a gap among the optical bands can also close, and a mode in it then isn't listed.", "local_modes": [{"r²SCAN_wavenumber_cm⁻¹": 4226, "degeneracy": 1, "lies": "666% above the host's phonon bands", "motion": "It mainly stretches H#1–H#2.", "shares_of_its_kinetic_energy": {"H#1": 0.5, "H#2": 0.5}, "moves_for_a_longest_of_1": {"H#1": "0.84 0.49 -0.25", "H#2": "-0.84 -0.49 0.25"}, "changes_of_bonds_with_those_moves": {"H#1–H#2": 2.0, "H#2–La#4": -0.57, "H#2–La#5": -0.43, "H#2–La#8": -0.43, "H#1–La#3": -0.57, "H#1–La#7": -0.43, "H#1–La#6": -0.43}, "direction_of_H#2's_move": "76° from the c axis", "isotopes_in_r²SCAN": [{"change": "D in place of H at H#2 and H#1", "wavenumber_cm⁻¹": 2990, "shift_cm⁻¹": -1236.6, "ratio_of_H's_to_D's": 1.414}], "anharmonic_in_r²SCAN": {"fundamental_cm⁻¹": 3965, "change_from_the_harmonic_%": -6.2, "first_overtone_cm⁻¹": 7660, "fundamental_with_D_cm⁻¹": 2860, "ratio_of_H's_to_D's": 1.386, "change_in_H#1–H#2_in_Å_and_energy_in_eV": ["-0.320 4.220", "-0.160 0.631", "0.000 0.000", "0.160 0.305", "0.320 0.902", "0.480 1.535", "0.641 2.114"]}, "by_method_cm⁻¹": {"r²SCAN": 4226, "HSE06": 4258, "PBEsol": 3906, "RPBE": 4163}, "methods'_range_as_%_of_their_mean": 8.5}, {"r²SCAN_wavenumber_cm⁻¹": 807, "degeneracy": 1, "lies": "46% above the host's phonon bands", "motion": "The H₂ molecule mainly rattles as a whole.", "shares_of_its_kinetic_energy": {"H#2": 0.48, "H#1": 0.48}, "moves_for_a_longest_of_1": {"H#1": "-0.50 0.86 -0.02", "H#2": "-0.50 0.86 -0.02"}, "changes_of_bonds_with_those_moves": {"H#2–La#5": 0.78, "H#2–La#8": -0.76, "H#1–La#7": -0.78, "H#1–La#6": 0.76}, "direction_of_H#2's_move": "89° from the c axis", "isotopes_in_r²SCAN": [{"change": "D in place of H at H#2 and H#1", "wavenumber_cm⁻¹": 590, "shift_cm⁻¹": -217.3, "ratio_of_H's_to_D's": 1.368}], "by_method_cm⁻¹": {"r²SCAN": 807, "HSE06": 793, "PBEsol": 776, "RPBE": 788}, "methods'_range_as_%_of_their_mean": 4.0}, {"r²SCAN_wavenumber_cm⁻¹": 720, "degeneracy": 1, "lies": "31% above the host's phonon bands", "motion": "The H₂ molecule mainly rattles as a whole.", "shares_of_its_kinetic_energy": {"H#2": 0.48, "H#1": 0.46}, "moves_for_a_longest_of_1": {"H#1": "0.70 0.42 0.52", "H#2": "0.71 0.42 0.56"}, "changes_of_bonds_with_those_moves": {"H#2–La#4": 1.0, "H#1–La#3": -0.97}, "direction_of_H#2's_move": "56° from the c axis", "isotopes_in_r²SCAN": [{"change": "D in place of H at H#2 and H#1", "no_value": "It then mixes with other modes, or no longer counts as local."}], "by_method_cm⁻¹": {"r²SCAN": 720, "HSE06": 712, "PBEsol": 690, "RPBE": 708}, "methods'_range_as_%_of_their_mean": 4.3}, {"r²SCAN_wavenumber_cm⁻¹": 685, "degeneracy": 1, "lies": "24% above the host's phonon bands", "motion": "The H₂ molecule turns, and its turning is far from harmonic.", "shares_of_its_kinetic_energy": {"H#1": 0.5, "H#2": 0.48}, "moves_for_a_longest_of_1": {"H#1": "-0.24 -0.11 -0.96", "H#2": "0.22 0.09 0.95"}, "changes_of_bonds_with_those_moves": {"H#2–La#4": 0.8, "H#2–La#5": -0.49, "H#2–La#8": -0.44, "H#1–La#3": 0.84, "H#1–La#7": -0.49, "H#1–La#6": -0.45}, "direction_of_H#1's_move": "15° from the c axis", "isotopes_in_r²SCAN": [{"change": "D in place of H at H#2 and H#1", "no_value": "It then mixes with other modes, or no longer counts as local."}]}], "light_atoms_in_r²SCAN": [{"atom": "H#2", "neighbours_Å": {"H#1": 0.746, "La#4": 2.545, "La#5": 2.584, "La#8": 2.585}, "principal_axes": [{"axis": "-0.84 -0.49 0.24", "force_constant_eV/Å²": 33.7, "own_wavenumber_cm⁻¹": 3016}, {"axis": "-0.53 0.84 -0.13", "force_constant_eV/Å²": 1.68, "own_wavenumber_cm⁻¹": 673}, {"axis": "0.14 0.24 0.96", "force_constant_eV/Å²": 1.52, "own_wavenumber_cm⁻¹": 641}], "harmonic_zero_point_energy_saved_by_D_meV": 64}, {"atom": "H#1", "neighbours_Å": {"H#2": 0.746, "La#3": 2.545, "La#7": 2.585, "La#6": 2.585}, "principal_axes": [{"axis": "-0.84 -0.49 0.24", "force_constant_eV/Å²": 33.7, "own_wavenumber_cm⁻¹": 3016}, {"axis": "-0.53 0.84 -0.15", "force_constant_eV/Å²": 1.67, "own_wavenumber_cm⁻¹": 671}, {"axis": "0.13 0.25 0.96", "force_constant_eV/Å²": 1.51, "own_wavenumber_cm⁻¹": 639}], "harmonic_zero_point_energy_saved_by_D_meV": 64}], "bonds_by_method_Å": {"H#1–H#2": {"r²SCAN": 0.746, "HSE06": 0.747, "PBEsol": 0.775, "RPBE": 0.75}}, "host_crystal": {"primitive_cell_Å": ["3.9352 0.0000 0.0000", "-1.9676 3.4080 0.0000", "0.0000 0.0000 6.1270"], "supercell_matrices": {"70 sites": [[2, -1, 0], [-1, -3, -1], [1, 3, -1]]}}, "run_times": ["r²SCAN relaxation, force constants and local modes, in VASP, in the small cell (72 atoms): 4,708 s on 16 vCPUs (AMD EPYC).", "HSE06 relaxation and displacements, in VASP, in the small cell (72 atoms): 2,215 s on 32 vCPUs (AMD EPYC).", "PBEsol relaxation and displacements, in VASP, in the small cell (72 atoms): 917 s on 16 vCPUs (AMD EPYC).", "RPBE relaxation and displacements, in VASP, in the small cell (72 atoms): 931 s on 16 vCPUs (Intel Xeon).", "r²SCAN single point at another spin, in VASP, in the small cell (72 atoms): 765 s on 16 vCPUs (AMD EPYC)."]}